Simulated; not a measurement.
{"series": "Adsorption of SiMe4 on NHx-ended nitrides", "what_changes": "the nitride", "about": "These values are gathered from the members' own records, and the series may have further members that aren't given here. A pair of members is compared in the methods that have both. The methods disagree on it if two put it in opposite orders, each by more than any stated margin, and it's otherwise too close to tell if one is within that margin. Signs are counted likewise. A percentage is null where the mean size is within the margin. Agreement between methods doesn't show that they're right.", "quantities": [{"quantity": "adsorption energy, in eV", "methods_and_checks": ["Plane-wave PAW DFT, with one adsorbate in a periodic slab's cell. A learned potential proposed the poses, r²SCAN+rVV10 relaxed the best, and the other functionals took its lowest structure, which they relaxed again on metals and left as it was elsewhere, so another form may be lower in them. Each value is for the lowest structure found in which the adsorbate stays whole, counted from the clean slab and the free adsorbate, and is negative for binding. A member that reacted in every start, or in effect in its lowest structure, is missing. Reactions weren't searched for and no barrier was calculated, so a member with no remark on a lower product may be only metastable too. Members can also differ in their cell, as each one's coverage shows, and unlike surfaces in their slab's thickness and in how fully they're ended."], "members": [{"member": "AlN(0001), with NH₂ on three in four of the top Al atoms and NH₃ on the rest", "note": "1.0 per nm²; no bond to the surface; its class is unchecked against measurements", "r²SCAN+rVV10": -0.35, "rev-vdW-DF2": -0.31, "RPBE-D3": -0.42, "HSE06-D3": -0.4, "ωB97M-V": -0.41}, {"member": "β-Si₃N₄(0001) with 6.0 NH₂ and 6.0 NH per nm²", "note": "0.7 per nm²; no bond to the surface; its class is unchecked against measurements", "r²SCAN+rVV10": -0.42, "rev-vdW-DF2": -0.36, "RPBE-D3": -0.46, "HSE06-D3": -0.48, "ωB97M-V": -0.45}, {"member": "TiN(111), with a full layer of NH in the places of the next N", "note": "1.1 per nm²; no bond to the surface; its class is unchecked against measurements", "r²SCAN+rVV10": -0.46, "rev-vdW-DF2": -0.4, "vdW-DF2": -0.42}, {"member": "GaN(0001), with NH₂ on three in four of the top Ga atoms and NH₃ on the rest", "note": "1.0 per nm²; no bond to the surface; its class is unchecked against measurements", "r²SCAN+rVV10": -0.35, "rev-vdW-DF2": -0.31, "RPBE-D3": -0.37, "HSE06-D3": -0.4, "ωB97M-V": -0.38}], "agreement": {"margin": 0.05, "all methods": {"on_each_member's_sign": {"agree": 4, "disagree": 0}, "on_each_pair's_order": {"agree": 2, "disagree": 0, "too_close_to_tell": 4}}, "rev-vdW-DF2 against r²SCAN+rVV10": {"on_each_member's_sign": {"agree": 4, "disagree": 0}, "on_each_pair's_order": {"agree": 2, "disagree": 0, "too_close_to_tell": 4}, "mean_difference": 0.05, "mean_absolute_difference_as_percent_of_the_mean_size": 12.7, "mean_absolute_difference_in_changes_between_members_as_percent_of_their_mean_size": 20.0}, "RPBE-D3 against r²SCAN+rVV10": {"on_each_member's_sign": {"agree": 3, "disagree": 0}, "on_each_pair's_order": {"agree": 1, "disagree": 0, "too_close_to_tell": 2}, "mean_difference": -0.0433, "mean_absolute_difference_as_percent_of_the_mean_size": 11.6, "mean_absolute_difference_in_changes_between_members_as_percent_of_their_mean_size": null}, "HSE06-D3 against r²SCAN+rVV10": {"on_each_member's_sign": {"agree": 3, "disagree": 0}, "on_each_pair's_order": {"agree": 2, "disagree": 0, "too_close_to_tell": 1}, "mean_difference": -0.0533, "mean_absolute_difference_as_percent_of_the_mean_size": 14.3, "mean_absolute_difference_in_changes_between_members_as_percent_of_their_mean_size": null}, "ωB97M-V against r²SCAN+rVV10": {"on_each_member's_sign": {"agree": 3, "disagree": 0}, "on_each_pair's_order": {"agree": 1, "disagree": 0, "too_close_to_tell": 2}, "mean_difference": -0.04, "mean_absolute_difference_as_percent_of_the_mean_size": 10.7, "mean_absolute_difference_in_changes_between_members_as_percent_of_their_mean_size": null}}}]}